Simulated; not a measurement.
{"formula": "HgIrCl6", "space_group": "C2", "property": "magnetic ground state among collinear orders", "method": {"name": "r²SCAN+rVV10", "program": "The DFT code, and the DFT code for spin–orbit coupling, in r²SCAN's locally collinear form", "known_error": "On oxides and halides that come out as metals without a U in our tests, it told rightly whether a magnet has a net moment or is an antiferromagnet in 25 of 44, and gave moments to 32 of 38 that have no magnetic order. Its competing phases and elements may have used any of our builds. Put on one zero, their energies agreed within 0.13 meV per atom in nine of ten, but about one magnetic run in fifty ended in another state."}, "notes": ["The moments are spins alone, and a site's is that within a sphere whose radius is about 0.4 of its atom's shortest bond. That holds only a third to three quarters of a 4d or 5d ion's spin.", "A label such as Cl1 counts that element's sites, in the structure's order.", "The values with spin–orbit coupling rest on a further run, with no atom moved and the spins started along c. All the others leave it out.", "The ground state's two gaps alone don't show whether spin–orbit coupling has inverted the bands.", "Without a U, r²SCAN+rVV10 can turn an insulating oxide or halide with moments into a metal.", "The magnetic orders were compared without spin–orbit coupling, which is strong on Ir, and can change which is lowest.", "r²SCAN+rVV10 can give a metal moments that are too large, or that the real one lacks, and can choose the wrong order."], "caution": "Some of these results are doubtful; see the notes after them.", "structure": {"cell": {"a": 6.443, "b": 11.198, "c": 5.935, "beta": 111.59}, "sites": [["Hg", "2a", 0, 0, 0], ["Ir", "2a", 0, 0.3302, 0], ["Cl", "4c", 0.2193, 0.3274, 0.7677], ["Cl", "4c", 0.2231, 0.4778, 0.2473], ["Cl", "4c", 0.2283, 0.1844, 0.249]], "relaxed_in": "r²SCAN+rVV10", "starting_structure": "a guess, made by putting other elements into another crystal's structure, and relaxing or resizing it with learned potentials"}, "values": {"magnetic_order": "ferromagnetic", "kind_of_order_is_decided_in_this_method": false, "net_moment_μB_per_formula_unit": 1.0, "magnetisation_T": 0.058, "site_moments_μB": {"Ir": 0.46, "Cl1": 0.08, "Cl2": 0.05, "Cl3": 0.05}, "spin_polarisation_at_fermi_level_percent": -93, "whole_band_gap_of_the_insulating_spin_eV": 2.47, "with_spin_orbit": {"sizes_of_spin_moments_μB": {"Ir": 0.06}, "net_spin_moment_μB_per_formula_unit": 0.11}, "without_it_on_the_same_k_points": {"sizes_of_spin_moments_μB": {"Ir": 0.46}, "net_spin_moment_μB_per_formula_unit": 1.0}, "list_of_orders": [{"order": "parallel spins", "energy_meV_per_magnetic_atom": 0}, {"order": "spins opposed in all of the Ir–Ir pairs at 5.94 Å, none at 6.45 Å and all at 6.97 Å", "energy_meV_per_magnetic_atom": 4.6}, {"order": "spins opposed in half of the Ir–Ir pairs at 5.94 Å, 1/3 at 6.45 Å and none at 6.97 Å", "energy_meV_per_magnetic_atom": 11.0}, {"order": "spins opposed in all of the Ir–Ir pairs at 5.94 Å, 2/3 at 6.45 Å and none at 6.97 Å (0.3 μB on Ir)", "energy_meV_per_magnetic_atom": 19.0}]}, "ground_state": {"method": "r²SCAN+rVV10", "program": "The DFT code, and the DFT code for spin–orbit coupling, in r²SCAN's locally collinear form", "energy_above_hull_meV_per_atom": 0}, "notes_on_the_results": {"notes": ["By their coarse meshes of k-points, the list's energies can be several meV off.", "The polarisation is averaged over about 0.1 eV, and is negative since it favours the minority spin.", "The magnetic order is undecided, since the lowest states are too close to rank with confidence. One of them has opposed spins and no net moment, and the values are for another.", "This is the lowest state found from eight collinear starts. The list's distances and energies, per Ir, are from rougher runs with fewer k-points, on the structure relaxed from parallel spins. With the two compared states relaxed and with the full k-points, the best other state lies 2.9 meV per Ir higher. The list leaves out further states, from +20 up.", "It is a half-metal, with its gap in the majority spin. The polarisation's average reaches an edge of that gap, so the polarisation isn't a half-metal's 100% in the other spin, and the crystal may only be near one.", "The run with the coupling has a gap of 0.12 eV, and the ground state has none without it, where one under 0.05 eV counts as none. The spins' common axis was held where it started, and another may be lower in energy.", "With spin–orbit coupling, Ir's spin density can point many ways within each atom, and r²SCAN has no unique form for that. The run with it takes the locally collinear form, which follows the spin's direction at each point. The gap and Ir's spin can depend strongly on that choice, and on the code. The projected form, which is the DFT code's default and takes only the spin along one axis, tends to give narrower gaps, and the multicollinear form wider ones. None is known to be the most accurate.", "The integral of the spin density's size, whatever its direction, is 0.99 μB per formula unit with the coupling and 1.07 without it."]}}